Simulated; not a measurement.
{"material": "P6₃/mmc Tc(10-10) on F-43m BP(110)", "family": "metals on semiconductors and insulators", "design": {"substrate": "BP", "film": "Tc", "fit": 1}, "method": "One abrupt interface between two stoichiometric slabs in vacuum, at 0 K, with the film strained to the substrate. Indices are on the axes of each space group's standard setting. Each crystal was relaxed beforehand in r²SCAN+rVV10 in VASP. The learned potential PET-MAD ranked its faces and endings, and with D3 chose the arrangement, and but for magnetic metals and some other magnets set the film's thinning and inner displacements and each slab's far face, which DFT holds as they are. r²SCAN+rVV10 in our DFT code (PAW, 480 eV, dipole correction) relaxed up to 6 Å on each side of the interface, and the same atoms of each slab alone, for up to three pairs of endings. The values are those of the pair with the highest work of separation less the cost of its two cuts, which is the potential's less what the bare slabs gain in DFT. Band edges are those of the unstrained bulk crystals in HSE06, plus any spin–orbit shift from r²SCAN in VASP, lined up by the atoms' potentials in each slab's middle, and followed to the interface along any field there.", "check_against_measurements": {"summary": "The barriers were compared with published measurements on 249 pairs, whatever face was measured and with a pair's two barriers related by its measured gap, and were 0.45 eV off for electrons and 0.53 for holes (root mean square), with the largest misses on wide gaps. Their differences between two substrates under one metal beat predicting none, though for electrons only narrowly without the gaps of over 5 eV, but those between two metals on one substrate didn't: they were 0.44 eV off against 0.38, though 70% of those measured at 0.2 eV or more had the right sign. The works were compared with those of 62 pairs, mostly from liquid drops on ceramics or glass and then raised by 28% (the median by which the solid metals' calculated surface energies exceed their liquids' measured surface tensions), and were 0.76 J/m² too high on average, most of all on nitrides, SiC and diamond, and their differences were worse than predicting none (1.04 against 0.54 J/m²). The dipole is unchecked. Where two metals' barriers were calculated to differ by 0.65 eV or more, the measured difference was typically a third of that, so a ranking of metals is the calculation's, and may not hold in real contacts. The 25 electron barriers that were calculated at 0.6 eV or less, with 1.5 eV or more for holes, were 0.5 eV too low on average. About a fifth of the library was added after this comparison: most of its magnets, ordered alloys and semimetals, every crystal of over 24 atoms, and those with Pr, Nd or a noble gas. Eleven electron barriers with those metals, seven of them Cr's, were then 0.77 eV off, or 0.43 without Cr on BN, which was 2.2 eV too low. Three more were stopped unfinished.", "properties": {"electron barrier": {"bar": "missed, with an error in a change of substrate of 0.63 eV, against a bar of 0.40 and 1.31 for predicting no change", "least_change_taken_as_resolved": "0.65 eV"}, "hole barrier": {"bar": "missed, with an error in a change of substrate of 0.80 eV, against a bar of 0.40 and 1.71 for predicting no change", "least_change_taken_as_resolved": "0.8 eV"}}, "failed": {"a barrier's change between two metals on one substrate": "an error of 0.44 eV, against a bar of 0.40 and 0.38 for predicting no change", "work of separation": "an error in a change of 1.04 J/m², against a bar of 0.45 and 0.54 for predicting no change"}}, "known_limit": "Against measurements of liquid metals on crystals with a gap, this method's works of separation did worse than predicting no change. They are those of ideal, clean faces, and can be many times the measured ones, above all on diamond, SiC and nitrides. Our DFT code often warns that a k-mesh, which is shifted off Γ, lacks the crystal's symmetry. For 107 bulk crystals with that warning, the HSE06 gaps were within 0.1 eV of VASP's. Its effect on the slabs is untested.", "warnings": ["Nothing tests how far the two crystals would react in time, or whether this interface could be grown. Other faces, endings or oxygen contents can give very different values."], "substrate": {"formula": "BP", "space_group": "F-43m", "lattice_lengths_A": [4.527, 4.527, 4.527], "face": "(110)", "cells_in_the_ending": 1, "outer_planes_before_relaxing": "BP, BP at 1.6 Å", "on_the_relaxed_bare_face": "each element's outermost atom lies at a depth of 0.0 Å for P and 0.5 Å for B", "hse06_gap_eV": 1.95, "r2scan_rvv10_gap_without_spin_orbit_coupling_eV": 1.38, "spin_orbit_coupling_included": false, "bare_ionisation_energy_eV": 6.09, "bare_electron_affinity_eV": 4.14}, "film": {"formula": "Tc", "space_group": "P6_3/mmc", "lattice_lengths_A": [2.733, 2.733, 4.377], "face": "(10-10)", "cells_in_the_ending": 1, "outer_planes_before_relaxing": "Tc, Tc at 0.8 Å, Tc at 2.4 Å", "note": "The lattice lengths are the unstrained crystal's, and the bare levels the strained film's.", "bare_work_function_eV": 4.56}, "fit": "6 cells of Tc(10-10) on 5 of BP(110), with [0001] along [001], in 72.5 Å² and 200 atoms; the film is strained by +3.4% and −2.4% in the plane and +0.4% along its normal", "values": {"electron_barrier_eV": 1.28, "hole_barrier_eV": 0.67, "work_of_separation_J_per_m2": 3.87, "shortest_distance_across_A": 2.31, "interface_dipole_eV": -0.85}, "standard_errors": {}, "definitions": {"electron_barrier_eV": "The substrate's conduction edge less the Fermi level.", "hole_barrier_eV": "The Fermi level less the substrate's valence edge.", "work_of_separation_J_per_m2": "The energy to part the interface into two relaxed slabs, with the film still strained.", "shortest_distance_across_A": "The shortest distance between an atom of the substrate and one of the film.", "interface_dipole_eV": "How far joining raises the film's levels against the substrate's, from where a common vacuum level puts them."}, "search": ["the learned potential PET-MAD, with D3's dispersion, relaxed 32 placings, and has a work of separation of 3.95 J/m² for this one", "BP ends, before relaxing and in one cell of its face, in BP, BP at 1.6 Å", "Tc ends, before relaxing and in one cell of its face, in Tc, Tc at 0.8 Å, Tc at 2.4 Å"], "other_endings": [], "bonding": "shortest distance across 2.31 Å (Tc–B, the film's atom first); contacts within 1.17 times their covalent radii and 0.7 Å of both atoms' shortest: Tc–B 17.9 per nm² at 2.31–2.67 Å, Tc–P 17.9 per nm² at 2.42–2.71 Å", "structure": {"cell_A": [[0.0, 4.527, 0.0], [-16.005, 0.0, 0.0], [0.0, 0.0, 46.08]], "symbols": "B P B P B P B P B P B P B P B P B P B P B P B P B P B P B P B P B P B P B P B P B P B P B P B P B P B P B P B P B P B P B P B P B P B P B P B P B P B P B P B P B P B P B P B P B P B P B P B P B P B P B P B P B P B P B P B P B P B P B P B P B P B P B P B P B P B P B P B P B P B P Tc Tc Tc Tc Tc Tc Tc Tc Tc Tc Tc Tc Tc Tc Tc Tc Tc Tc Tc Tc Tc Tc Tc Tc Tc Tc Tc Tc Tc Tc Tc Tc Tc Tc Tc Tc Tc Tc Tc Tc Tc Tc Tc Tc Tc Tc Tc Tc Tc Tc Tc Tc Tc Tc Tc Tc Tc Tc Tc Tc", "substrate_atoms": 140, "positions_from_the_learned_potential_A": [[-11.2, 2.03, 7.26], [-12.8, 1.09, 6.79], [-12.8, 0.0, 8.51], [-11.2, 3.43, 8.53], [-11.2, 2.26, 10.14], [-12.8, 1.13, 10.13], [-12.8, 0.0, 11.74], [-11.2, 3.4, 11.74], [-11.2, 2.26, 13.34], [-12.8, 1.13, 13.34], [-12.8, 0.0, 14.94], [-11.2, 3.4, 14.94], [-11.2, 2.26, 16.54], [-12.8, 1.13, 16.54], [-12.8, 0.0, 18.14], [-11.2, 3.4, 18.14], [-11.2, 2.26, 19.74], [-12.8, 1.13, 19.74], [-12.8, 0.0, 21.34], [-11.2, 3.4, 21.34], [-11.21, 2.27, 22.94], [-12.81, 1.14, 22.94], [-12.81, 0.01, 24.54], [-11.2, 3.43, 24.52], [-11.2, 2.31, 26.12], [-12.78, 1.16, 26.13], [-12.79, 0.06, 27.71], [-11.16, 3.48, 27.75], [-8.0, 2.03, 7.26], [-9.6, 1.09, 6.79], [-9.6, 0.0, 8.51], [-8.0, 3.43, 8.53], [-8.0, 2.26, 10.14], [-9.6, 1.13, 10.13], [-9.6, 0.0, 11.74], [-8.0, 3.4, 11.74], [-8.0, 2.26, 13.34], [-9.6, 1.13, 13.34], [-9.6, 0.0, 14.94], [-8.0, 3.4, 14.94], [-8.0, 2.26, 16.54], [-9.6, 1.13, 16.54], [-9.6, 0.0, 18.14], [-8.0, 3.4, 18.14], [-8.0, 2.26, 19.74], [-9.6, 1.13, 19.74], [-9.6, 0.0, 21.34], [-8.0, 3.4, 21.34], [-8.0, 2.27, 22.94], [-9.6, 1.15, 22.93], [-9.6, 0.04, 24.52], [-8.01, 3.43, 24.52], [-8.0, 2.32, 26.12], [-9.6, 1.21, 26.1], [-9.6, 0.14, 27.68], [-8.05, 3.48, 27.75], [-4.8, 2.03, 7.26], [-6.4, 1.09, 6.79], [-6.4, 0.0, 8.51], [-4.8, 3.43, 8.53], [-4.8, 2.26, 10.14], [-6.4, 1.13, 10.13], [-6.4, 0.0, 11.74], [-4.8, 3.4, 11.74], [-4.8, 2.26, 13.34], [-6.4, 1.13, 13.34], [-6.4, 0.0, 14.94], [-4.8, 3.4, 14.94], [-4.8, 2.26, 16.54], [-6.4, 1.13, 16.54], [-6.4, 0.0, 18.14], [-4.8, 3.4, 18.14], [-4.8, 2.26, 19.74], [-6.4, 1.13, 19.74], [-6.4, 0.0, 21.34], [-4.8, 3.4, 21.34], [-4.8, 2.26, 22.94], [-6.4, 1.14, 22.94], [-6.4, 0.01, 24.53], [-4.81, 3.38, 24.54], [-4.79, 2.23, 26.12], [-6.42, 1.17, 26.13], [-6.42, 0.07, 27.71], [-4.9, 3.37, 27.73], [-1.6, 2.03, 7.26], [-3.2, 1.09, 6.79], [-3.2, 0.0, 8.51], [-1.6, 3.43, 8.53], [-1.6, 2.26, 10.14], [-3.2, 1.13, 10.13], [-3.2, 0.0, 11.74], [-1.6, 3.4, 11.74], [-1.6, 2.26, 13.34], [-3.2, 1.13, 13.34], [-3.2, 0.0, 14.94], [-1.6, 3.4, 14.94], [-1.6, 2.26, 16.54], [-3.2, 1.13, 16.54], [-3.2, 0.0, 18.14], [-1.6, 3.4, 18.14], [-1.6, 2.26, 19.74], [-3.2, 1.13, 19.74], [-3.2, 0.0, 21.34], [-1.6, 3.4, 21.34], [-1.6, 2.25, 22.93], [-3.2, 1.12, 22.95], [-3.2, 4.49, 24.55], [-1.6, 3.35, 24.53], [-1.6, 2.15, 26.07], [-3.21, 1.07, 26.19], [-3.18, 4.44, 27.84], [-1.61, 3.22, 27.67], [-14.4, 2.03, 7.26], [-16.0, 1.09, 6.79], [-16.01, 0.0, 8.51], [-14.4, 3.43, 8.53], [-14.4, 2.26, 10.14], [-16.0, 1.13, 10.13], [0.0, 0.0, 11.74], [-14.4, 3.4, 11.74], [-14.4, 2.26, 13.34], [0.0, 1.13, 13.34], [0.0, 0.0, 14.94], [-14.4, 3.4, 14.94], [-14.4, 2.26, 16.54], [0.0, 1.13, 16.54], [0.0, 0.0, 18.14], [-14.4, 3.4, 18.14], [-14.4, 2.26, 19.74], [0.0, 1.13, 19.74], [0.0, 0.0, 21.34], [-14.4, 3.4, 21.34], [-14.41, 2.26, 22.93], [-0.0, 1.12, 22.96], [-16.0, 4.48, 24.55], [-14.4, 3.38, 24.54], [-14.42, 2.22, 26.12], [-16.0, 1.06, 26.19], [-0.02, 4.43, 27.85], [-14.32, 3.36, 27.72], [-9.59, 3.97, 39.29], [-8.25, 1.71, 38.61], [-8.25, 3.98, 37.07], [-6.92, 1.7, 36.26], [-9.59, 3.98, 34.66], [-8.26, 1.69, 33.85], [-8.26, 3.92, 32.21], [-6.91, 1.68, 31.5], [-9.59, 3.84, 29.86], [-8.24, 1.58, 29.2], [-12.26, 3.97, 39.29], [-10.92, 1.71, 38.61], [-10.92, 3.98, 37.07], [-9.59, 1.7, 36.26], [-12.26, 3.98, 34.66], [-10.92, 1.7, 33.85], [-10.91, 3.92, 32.22], [-9.59, 1.67, 31.44], [-12.3, 3.9, 29.94], [-10.94, 1.58, 29.21], [-14.93, 3.97, 39.29], [-13.59, 1.71, 38.61], [-13.59, 3.98, 37.07], [-12.26, 1.7, 36.26], [-14.92, 3.98, 34.66], [-13.59, 1.71, 33.88], [-13.58, 3.95, 32.3], [-12.26, 1.69, 31.51], [-14.96, 4.04, 29.99], [-13.61, 1.65, 29.25], [-1.59, 3.97, 39.29], [-0.25, 1.71, 38.61], [-0.25, 3.98, 37.07], [-14.92, 1.7, 36.26], [-1.59, 3.98, 34.66], [-0.26, 1.76, 33.88], [-0.26, 3.97, 32.28], [-14.93, 1.74, 31.54], [-1.58, 4.12, 29.92], [-0.24, 1.75, 29.24], [-4.26, 3.97, 39.29], [-2.92, 1.71, 38.61], [-2.92, 3.98, 37.07], [-1.59, 1.7, 36.26], [-4.25, 3.98, 34.66], [-2.92, 1.75, 33.88], [-2.91, 3.99, 32.29], [-1.59, 1.77, 31.49], [-4.21, 4.04, 29.99], [-2.93, 1.74, 29.25], [-6.93, 3.97, 39.29], [-5.58, 1.71, 38.61], [-5.59, 3.98, 37.07], [-4.25, 1.7, 36.26], [-6.92, 3.98, 34.66], [-5.59, 1.72, 33.88], [-5.6, 3.95, 32.3], [-4.25, 1.72, 31.55], [-6.87, 3.89, 29.93], [-5.57, 1.64, 29.25]], "relaxed_positions_A": [[-11.2, 2.03, 7.26], [-12.8, 1.09, 6.79], [-12.8, 0.0, 8.51], [-11.2, 3.43, 8.53], [-11.2, 2.26, 10.14], [-12.8, 1.13, 10.13], [-12.8, 0.0, 11.74], [-11.2, 3.4, 11.74], [-11.2, 2.26, 13.34], [-12.8, 1.13, 13.34], [-12.8, 0.0, 14.94], [-11.2, 3.4, 14.94], [-11.2, 2.26, 16.54], [-12.8, 1.13, 16.54], [-12.8, 0.0, 18.14], [-11.2, 3.4, 18.14], [-11.2, 2.26, 19.74], [-12.8, 1.13, 19.74], [-12.8, 0.0, 21.34], [-11.2, 3.4, 21.34], [-11.21, 2.28, 22.94], [-12.8, 1.14, 22.94], [-12.81, 0.01, 24.55], [-11.2, 3.44, 24.53], [-11.21, 2.32, 26.12], [-12.78, 1.16, 26.15], [-12.8, 0.11, 27.78], [-11.15, 3.51, 27.79], [-8.0, 2.03, 7.26], [-9.6, 1.09, 6.79], [-9.6, 0.0, 8.51], [-8.0, 3.43, 8.53], [-8.0, 2.26, 10.14], [-9.6, 1.13, 10.13], [-9.6, 0.0, 11.74], [-8.0, 3.4, 11.74], [-8.0, 2.26, 13.34], [-9.6, 1.13, 13.34], [-9.6, 0.0, 14.94], [-8.0, 3.4, 14.94], [-8.0, 2.26, 16.54], [-9.6, 1.13, 16.54], [-9.6, 0.0, 18.14], [-8.0, 3.4, 18.14], [-8.0, 2.26, 19.74], [-9.6, 1.13, 19.74], [-9.6, 0.0, 21.34], [-8.0, 3.4, 21.34], [-8.0, 2.27, 22.94], [-9.6, 1.15, 22.94], [-9.6, 0.04, 24.54], [-8.0, 3.44, 24.53], [-8.0, 2.32, 26.12], [-9.6, 1.22, 26.12], [-9.6, 0.21, 27.76], [-8.05, 3.51, 27.79], [-4.8, 2.03, 7.26], [-6.4, 1.09, 6.79], [-6.4, 0.0, 8.51], [-4.8, 3.43, 8.53], [-4.8, 2.26, 10.14], [-6.4, 1.13, 10.13], [-6.4, 0.0, 11.74], [-4.8, 3.4, 11.74], [-4.8, 2.26, 13.34], [-6.4, 1.13, 13.34], [-6.4, 0.0, 14.94], [-4.8, 3.4, 14.94], [-4.8, 2.26, 16.54], [-6.4, 1.13, 16.54], [-6.4, 0.0, 18.14], [-4.8, 3.4, 18.14], [-4.8, 2.26, 19.74], [-6.4, 1.13, 19.74], [-6.4, 0.0, 21.34], [-4.8, 3.4, 21.34], [-4.8, 2.26, 22.94], [-6.4, 1.14, 22.94], [-6.4, 0.01, 24.55], [-4.8, 3.38, 24.54], [-4.78, 2.22, 26.12], [-6.42, 1.17, 26.15], [-6.4, 0.12, 27.78], [-4.9, 3.34, 27.75], [-1.6, 2.03, 7.26], [-3.2, 1.09, 6.79], [-3.2, 0.0, 8.51], [-1.6, 3.43, 8.53], [-1.6, 2.26, 10.14], [-3.2, 1.13, 10.13], [-3.2, 0.0, 11.74], [-1.6, 3.4, 11.74], [-1.6, 2.26, 13.34], [-3.2, 1.13, 13.34], [-3.2, 0.0, 14.94], [-1.6, 3.4, 14.94], [-1.6, 2.26, 16.54], [-3.2, 1.13, 16.54], [-3.2, 0.0, 18.14], [-1.6, 3.4, 18.14], [-1.6, 2.26, 19.74], [-3.2, 1.13, 19.74], [-3.2, 0.0, 21.34], [-1.6, 3.4, 21.34], [-1.6, 2.24, 22.93], [-3.2, 1.12, 22.96], [-3.2, 4.48, 24.56], [-1.6, 3.34, 24.53], [-1.6, 2.14, 26.07], [-3.21, 1.05, 26.2], [-3.17, 4.44, 27.89], [-1.61, 3.17, 27.7], [-14.4, 2.03, 7.26], [-16.0, 1.09, 6.79], [-16.01, 0.0, 8.51], [-14.4, 3.43, 8.53], [-14.4, 2.26, 10.14], [-16.0, 1.13, 10.13], [0.0, 0.0, 11.74], [-14.4, 3.4, 11.74], [-14.4, 2.26, 13.34], [0.0, 1.13, 13.34], [0.0, 0.0, 14.94], [-14.4, 3.4, 14.94], [-14.4, 2.26, 16.54], [0.0, 1.13, 16.54], [0.0, 0.0, 18.14], [-14.4, 3.4, 18.14], [-14.4, 2.26, 19.74], [0.0, 1.13, 19.74], [0.0, 0.0, 21.34], [-14.4, 3.4, 21.34], [-14.4, 2.26, 22.94], [-0.0, 1.12, 22.96], [-16.0, 4.48, 24.56], [-14.4, 3.37, 24.54], [-14.42, 2.22, 26.12], [-16.0, 1.04, 26.2], [-0.03, 4.42, 27.9], [-14.3, 3.33, 27.75], [-9.59, 3.94, 39.35], [-8.25, 1.67, 38.67], [-8.26, 3.95, 37.13], [-6.92, 1.67, 36.33], [-9.59, 3.94, 34.73], [-8.26, 1.67, 33.92], [-8.26, 3.92, 32.31], [-6.93, 1.68, 31.57], [-9.59, 3.82, 29.99], [-8.25, 1.61, 29.3], [-12.26, 3.94, 39.35], [-10.92, 1.67, 38.67], [-10.92, 3.95, 37.13], [-9.59, 1.67, 36.33], [-12.26, 3.94, 34.73], [-10.92, 1.67, 33.92], [-10.92, 3.91, 32.32], [-9.59, 1.69, 31.52], [-12.29, 3.89, 30.02], [-10.93, 1.61, 29.3], [-14.93, 3.94, 39.35], [-13.59, 1.67, 38.67], [-13.59, 3.95, 37.13], [-12.26, 1.67, 36.33], [-14.92, 3.94, 34.73], [-13.58, 1.67, 33.94], [-13.59, 3.95, 32.37], [-12.25, 1.68, 31.58], [-14.97, 4.02, 30.06], [-13.61, 1.65, 29.34], [-1.59, 3.94, 39.35], [-0.25, 1.67, 38.67], [-0.25, 3.95, 37.13], [-14.93, 1.67, 36.33], [-1.59, 3.94, 34.73], [-0.25, 1.67, 33.94], [-0.25, 4.0, 32.35], [-14.93, 1.66, 31.61], [-1.58, 4.11, 30.02], [-0.25, 1.7, 29.33], [-4.26, 3.94, 39.35], [-2.92, 1.67, 38.67], [-2.92, 3.95, 37.13], [-1.59, 1.67, 36.33], [-4.25, 3.94, 34.73], [-2.92, 1.66, 33.94], [-2.92, 4.0, 32.35], [-1.59, 1.65, 31.56], [-4.21, 4.01, 30.06], [-2.92, 1.7, 29.33], [-6.93, 3.94, 39.35], [-5.58, 1.67, 38.67], [-5.59, 3.95, 37.13], [-4.26, 1.67, 36.33], [-6.92, 3.94, 34.73], [-5.6, 1.66, 33.94], [-5.59, 3.95, 32.36], [-4.25, 1.67, 31.62], [-6.89, 3.88, 30.02], [-5.57, 1.64, 29.34]], "largest_force_eV_per_A": 0.058}, "run_times": ["structure search with the learned potential PET-MAD and D3 (200 atoms): 439 s on 16 vCPUs (Intel Xeon).", "r²SCAN+rVV10 potentials and edges of a bulk crystal in our DFT code (2 atoms): 6 s on 16 vCPUs (Intel Xeon).", "HSE06 band edges of a bulk crystal in our DFT code (2 atoms): 7 s on 16 vCPUs (Intel Xeon).", "r²SCAN+rVV10 relaxation of a slab in our DFT code, 3 runs (60 to 200 atoms): 118 to 3,462 s each on 16 vCPUs (AMD EPYC, Intel Xeon).", "r²SCAN+rVV10 single point of a slab in our DFT code, 3 runs (60 to 200 atoms): 82 to 419 s each on 16 vCPUs (Intel Xeon)."]}